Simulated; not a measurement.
{"formula": "Cm2SeCl4", "space_group": "C2/c", "property": "magnetic ordering temperature, exchange couplings and magnons", "method": {"name": "r²SCAN+rVV10 fit to collinear orders' energies, with a classical Monte Carlo", "program": "The DFT code and UppASD 6.0.2", "known_error": "Our tests had too few crystals with such spins to give its error."}, "notes": ["These values belong to the calculated collinear order, which may well not be the real one, and another order would have others.", "The couplings are from the energies of collinear orders, with the relaxed crystal held. 25 runs were made, in cells of up to 28 atoms. The k-meshes have 15 to 30 points.", "The Curie–Weiss temperature is much rougher than an ordering temperature, and can have the wrong sign where couplings compete.", "With the same couplings, quantum spins S would have mean-field and Curie–Weiss temperatures (S + 1)/S times as large as these classical ones.", "The remaining notes are on the crystal's structure and ground state.", "Nearly all the compounds of Cm from which the hull is built are copies of like elements' compounds, so a missing competing phase is likelier than usual.", "The gap of a halide in r²SCAN+rVV10 is typically 25 to 35% too narrow, by our tests.", "With spin–orbit coupling a gap in r²SCAN+rVV10 is usually too narrow, so it needn't be nearer the real one than the gap without.", "r²SCAN+rVV10 can choose the wrong magnetic order, or give one to a crystal that really has none."], "caution": "Some of these results are doubtful; see the notes after them.", "values": {"neel_temperature_K": null}, "structure": {"cell": {"a": 15.493, "b": 6.435, "c": 7.124, "beta": 97.36}, "sites": [["Cm", "8f", 0.1116, 0.2116, 0.0822], ["Se", "4e", 0, 0.9241, 0.25], ["Cl", "8f", 0.0892, 0.3993, 0.4208], ["Cl", "8f", 0.2218, 0.0739, 0.8245]], "relaxed_in": "r²SCAN+rVV10", "starting_structure": "a guess, made by putting other elements into another crystal's structure, with its cell estimated from like compounds, by learned potentials and a fit to DFT's volumes"}, "ground_state": {"method": "r²SCAN+rVV10", "program": "dft", "energy_above_hull_meV_per_atom": 19, "magnetic_order": "antiferromagnetic"}, "notes_on_the_results": {"notes": ["Because of the f moments of Cm, none of the figures below is given as a value.", "They are fitted to E = −Σ J e·e over pairs of unit vectors, so a positive J favours parallel spins. There are 16 couplings, out to 8.1 Å, which take in those of longer bonds. Of the couplings, 1 is too small to tell from none, and taken as none. The fit misses the energies by 0.00 meV per spin, where those energies span 2.7 meV per spin. The spins are Cm 7.0 μB, by the orders' net moments. Spin–orbit coupling is left out, and the functional describes the f moments of Cm badly, so what follows may be far from the truth. One of the orders lies 0.26 meV per spin below the calculated order.", "The chief couplings in meV, each with the first atom's number of such neighbours and how their spins lie: Cm–Cm −1.52 (1 at 4.44 Å, opposed), −0.15 (1 at 4.44 Å, opposed), +0.02 (2 at 4.48 Å, parallel), −0.25 (1 at 4.61 Å, opposed), +0.15 (1 at 5.11 Å, opposed), −0.15 (2 at 5.14 Å, parallel), −0.51 (1 at 5.49 Å, opposed), +0.01 (2 at 5.64 Å, opposed), −0.03 (1 at 6.89 Å, opposed), −0.02 (2 at 7.12 Å, parallel), −0.02 (1 at 7.51 Å, opposed), −0.01 (2 at 7.51 Å, opposed), −0.05 (1 at 7.75 Å, opposed), −0.03 (2 at 7.82 Å, opposed), −0.02 (2 at 8.12 Å, parallel).", "All of one atom's couplings add up to: Cm +2.10 meV. In such a sum each counts as positive where it favours this order. In the model, parallel spins lie 2.4 meV per spin above this order, with the structure held.", "Cooled in UppASD, the model ends in a spiral or canted state, 0.28 meV per spin below this order. That gain is 20.9% of the cooled state's energy. In that state the Cm–Cm pairs at 5.11 Å that are opposed in this order have a mean cosine of +1.00, and the Cm–Cm pairs at 5.14 Å that are parallel in this order have a mean cosine of −0.96.", "In a classical Monte Carlo (UppASD) the cooled state orders at 3.8 K, against 10 K in mean field. That state isn't the collinear order that was calculated. The Curie–Weiss temperature is −11 K for these classical spins."]}, "run_times": {"this_property": ["r²SCAN+rVV10 single point, 3 runs (14 atoms, 30 k-points, spin-polarised): 1.8 to 2.7 min each on 4 vCPUs (Intel Xeon), summing to 7.1 min.", "r²SCAN+rVV10 single point, 22 runs (spin-polarised): from 30 s (14 atoms, 30 k-points) to 1.8 min (28 atoms, 24 k-points) on 16 vCPUs (Intel Xeon), summing to 24 min.", "UppASD, classical Heisenberg Monte Carlo temperature scan with the model's ground state (4 spins and 44 couplings per cell, supercells of some thousands of spins): 35 s on 16 vCPUs (AMD EPYC).", "Together these used 6.9 vCPU-hours."]}}